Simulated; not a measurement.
{"title": "Ordered monolayers of R–PO(OH)₂ (R = phenyl) on bare Cu(111)", "method": "Plane-wave PAW DFT in VASP 6.6.1, at 0 K with no vibrations. rev-vdW-DF2 relaxed the structures, and r²SCAN+rVV10, optB88-vdW and BEEF-vdW are single points on those. The three vdW-DFs use VASP's recommended PAW datasets at 500 eV, and r²SCAN+rVV10 harder ones at 600 eV. The single points have real-space projectors, a dipole correction and on a metal a finer mesh of k-points than the relaxations. Smearing is Gaussian, of 0.15 eV on a metal and otherwise 0.03, and energies are extrapolated to none. At each density, rigid molecules with extended chains were packed from random starts, the learned potential PET-MAD-S with D3 relaxed and varied the best of those, and DFT relaxed the lowest few. The free molecule is the lowest of up to four conformers, with its chain extended.", "known_errors": "This kind of calculation missed our marks against measured monolayers, each of which was compared at its measured density, or else at the one with the lowest energy per molecule. For 33 layers the change of work function was off by 0.5 to 0.6 eV (69 to 87%, by the functional), mostly too negative, which is about as poor as guessing one value. Only 8 of those were measured from a clean face, and there rev-vdW-DF2 was off by 0.4 eV (56%). The tilts of 22 were off by 23° (109%), mostly too large. The thicknesses of 13 were off by 18%, and the densities of 18 by 19%, both mostly too small. The energies are unchecked. A second, harder search of 55 random layers found a packing over 0.1 eV lower for 3 of them, by up to 0.3 eV (16%). It moved their changes of work function, which depend strongly on the packing, by about 0.14 eV (12%) on average, and by up to 1.6 eV. Finer k-points moved 16 layers' energies by at most 0.02 eV (0.3% on average). The layer is a perfect crystal with at most three molecules in its cell, on a flat face. So small a cell can space the heads unevenly, which overstates a layer's crowding. A real layer has disordered chains, domains and pinholes, and may rebuild the face, as thiolates do on Cu, Ag and Au by binding adatoms. The search started from the stated form of the head, with acidic protons free to move, so another form may be lower. No barrier to forming the layer, or to its falling apart, was calculated. The energies leave out the entropy that a gas loses on binding, and any solvent, so they don't by themselves say which density forms. ", "face": {"name": "bare Cu(111)", "made": "The slab was cut from the bulk crystal, with 4 atomic layers. The lowest 2 are held at the bulk's places. It keeps the lattice constants of r²SCAN+rVV10, and was relaxed again in each layer's own cell."}, "molecule": {"formula": "C₆H₇O₃P", "smiles": "OP(=O)(O)c1ccccc1", "R": "phenyl"}, "equation": "R–PO(OH)₂ → RPO₃* + H₂", "notation": "* marks what is on the face, and a negative energy is downhill from the clean face and the gas. A tilt is from the face's normal, and the thickness runs from the clean face's highest atom to each molecule's highest, both other than H, and is averaged over the cell's molecules. The change of work function is that of the vacuum level over the face, against that under the slab.", "layers": [{"molecules_per_nm²": 5.21, "area_per_molecule_Å²": 19.2, "molecules_in_the_cell": 2, "k_points": "5×10", "energy_of_the_equation_per_molecule_eV": {"rev-vdW-DF2": -0.17, "r²SCAN+rVV10": -0.51, "optB88-vdW": -0.53, "BEEF-vdW": 0.55}, "energy_per_area_in_rev-vdW-DF2_eV_per_nm²": -0.9, "change_of_work_function_eV": {"rev-vdW-DF2": -0.9, "r²SCAN+rVV10": -0.9, "optB88-vdW": -0.85, "BEEF-vdW": -0.68}, "work_function_of_the_clean_slab_eV": {"rev-vdW-DF2": 5.07, "r²SCAN+rVV10": 4.95, "optB88-vdW": 5.08, "BEEF-vdW": 4.99}, "tilt_of_each_tail_degrees": [7, 27], "thickness_Å": 6.9, "each_molecule's_bonds_to_the_face_Å": ["O–Cu 1.90, O–Cu 1.91, O–Cu 1.95, O–Cu 2.10, O–Cu 2.18", "O–Cu 1.94, O–Cu 1.96, O–Cu 2.00, O–Cu 2.05, O–Cu 2.17"], "packings_relaxed_with_the_potential": 80, "DFT's_other_packings_above_it_eV_per_molecule": [0.04, 0.1, 0.21], "doubts": ["Some of these results are doubtful; see the notes after them."], "notes_on_the_results": {"doubts": ["The molecules have pulled 1 Cu a cell out of the face, so they may go on to etch it.", "A run with spin in rev-vdW-DF2, on the relaxations' k-points, kept 0.4 μB a cell, which the values leave out."]}}, {"molecules_per_nm²": 4.55, "area_per_molecule_Å²": 22.0, "molecules_in_the_cell": 2, "k_points": "5×8", "energy_of_the_equation_per_molecule_eV": {"rev-vdW-DF2": -1.06, "r²SCAN+rVV10": -1.42, "optB88-vdW": -1.38, "BEEF-vdW": -0.57}, "energy_per_area_in_rev-vdW-DF2_eV_per_nm²": -4.8, "change_of_work_function_eV": {"rev-vdW-DF2": -1.28, "r²SCAN+rVV10": -1.31, "optB88-vdW": -1.21, "BEEF-vdW": -1.07}, "work_function_of_the_clean_slab_eV": {"rev-vdW-DF2": 5.07, "r²SCAN+rVV10": 4.96, "optB88-vdW": 5.08, "BEEF-vdW": 4.99}, "tilt_of_each_tail_degrees": [0, 1], "thickness_Å": 6.9, "each_molecule's_bonds_to_the_face_Å": ["O–Cu 2.05, O–Cu 2.05, O–Cu 2.05, O–Cu 2.14, O–Cu 2.14, O–Cu 2.15", "O–Cu 2.05, O–Cu 2.05, O–Cu 2.06, O–Cu 2.14, O–Cu 2.14, O–Cu 2.14"], "packings_relaxed_with_the_potential": 80, "DFT's_other_packings_above_it_eV_per_molecule": [0.13, 0.16]}, {"molecules_per_nm²": 3.64, "area_per_molecule_Å²": 27.4, "molecules_in_the_cell": 1, "k_points": "7×10", "energy_of_the_equation_per_molecule_eV": {"rev-vdW-DF2": -0.55, "r²SCAN+rVV10": -0.88, "optB88-vdW": -0.81, "BEEF-vdW": -0.12}, "energy_per_area_in_rev-vdW-DF2_eV_per_nm²": -2.0, "change_of_work_function_eV": {"rev-vdW-DF2": -0.84, "r²SCAN+rVV10": -0.84, "optB88-vdW": -0.77, "BEEF-vdW": -0.63}, "work_function_of_the_clean_slab_eV": {"rev-vdW-DF2": 5.07, "r²SCAN+rVV10": 4.95, "optB88-vdW": 5.08, "BEEF-vdW": 4.98}, "tilt_of_each_tail_degrees": [24], "thickness_Å": 6.6, "each_molecule's_bonds_to_the_face_Å": ["O–Cu 1.98, O–Cu 2.00, O–Cu 2.07, O–Cu 2.08"], "packings_relaxed_with_the_potential": 56, "DFT's_other_packings_above_it_eV_per_molecule": [0.0, 0.01]}], "between_the_densities": {"molecules_per_nm²_with_the_lowest_energy_per_molecule": {"rev-vdW-DF2": 4.55, "r²SCAN+rVV10": 4.55, "optB88-vdW": 4.55, "BEEF-vdW": 4.55}, "one_density_is_within_0.05_eV_of_the_lowest_in_every_method": true, "energy_of_each_added_molecule_eV": {"from 3.64 to 4.55 per nm²": {"rev-vdW-DF2": -3.1, "r²SCAN+rVV10": -3.6, "optB88-vdW": -3.6, "BEEF-vdW": -2.4}, "from 4.55 to 5.21 per nm²": {"rev-vdW-DF2": 6.0, "r²SCAN+rVV10": 5.8, "optB88-vdW": 5.4, "BEEF-vdW": 8.4}}, "note": "An added molecule's energy is a small difference between two layers, which magnifies their errors several times."}, "structure_of_one_layer": {"molecules_per_nm²": 4.55, "cell_Å": [[0.0, 8.721, 0.0], [-5.035, 0.0, 0.0], [0.0, 0.0, 30.0]], "atoms_Å": ["Cu -2.52 5.81 1.00 held", "Cu -1.26 5.09 3.06 held", "Cu 0.00 4.32 5.17", "Cu -3.78 3.62 7.92", "Cu -2.52 1.45 1.00 held", "Cu -1.26 0.73 3.06 held", "Cu -0.03 0.01 5.17", "Cu -3.85 7.96 7.16", "Cu -1.26 3.63 1.00 held", "Cu 0.00 2.91 3.06 held", "Cu -3.75 2.19 5.17", "Cu -2.46 1.38 7.15", "Cu 0.00 5.81 1.00 held", "Cu -3.78 5.09 3.06 held", "Cu -2.54 4.37 5.17", "Cu -1.33 3.60 7.15", "Cu -1.26 7.99 1.00 held", "Cu 0.00 7.27 3.06 held", "Cu -3.78 6.53 5.12", "Cu -2.50 5.88 7.16", "Cu 0.00 1.45 1.00 held", "Cu -3.78 0.73 3.06 held", "Cu -2.52 -0.04 5.17", "Cu -1.25 7.98 7.94", "Cu -3.78 3.63 1.00 held", "Cu -2.52 2.91 3.06 held", "Cu -1.26 2.17 5.12", "Cu 0.02 1.51 7.16", "Cu -3.78 7.99 1.00 held", "Cu -2.52 7.27 3.06 held", "Cu -1.24 6.55 5.17", "Cu 0.05 5.75 7.15", "O -2.30 0.73 9.09", "P -3.77 0.72 9.59", "O -4.49 -0.57 9.10", "O -4.53 1.99 9.09", "C -3.76 0.73 11.38", "C -4.70 1.50 12.08", "C -4.69 1.50 13.48", "C -3.74 0.73 14.17", "C -2.81 -0.04 13.46", "C -2.82 -0.05 12.07", "H -5.43 2.10 11.53", "H -5.42 2.10 14.02", "H -3.73 0.74 15.26", "H -2.07 -0.64 14.00", "H -2.09 -0.64 11.51", "O -2.01 6.34 9.10", "P -1.25 5.07 9.58", "O 0.22 5.09 9.08", "O -1.99 3.79 9.09", "C -1.24 5.06 11.37", "C -0.29 5.84 12.05", "C -0.28 5.86 13.45", "C -1.21 5.10 14.16", "C -2.15 4.32 13.48", "C -2.17 4.30 12.09", "H 0.44 6.43 11.48", "H 0.46 6.46 13.97", "H -1.20 5.10 15.25", "H -2.88 3.72 14.04", "H -2.90 3.69 11.55"]}, "run_times": ["rev-vdW-DF2 relaxation of a molecule in VASP, with the learned potential PET-MAD-S choosing the steps, 2 runs (17 atoms): 363 to 450 s each on 32 vCPUs (AMD EPYC, Intel Xeon).", "single points of a molecule in VASP, in rev-vdW-DF2, optB88-vdW, BEEF-vdW (17 atoms): 207 s on 32 vCPUs (Intel Xeon).", "single points of a molecule in VASP, in r²SCAN+rVV10 (17 atoms): 248 s on 32 vCPUs (AMD EPYC).", "rev-vdW-DF2 relaxation of a molecule in VASP, with the learned potential PET-MAD-S choosing the steps (2 atoms): 160 s on 8 vCPUs (AMD EPYC).", "single points of a molecule in VASP, in rev-vdW-DF2, optB88-vdW, BEEF-vdW (2 atoms): 206 s on 8 vCPUs (AMD EPYC).", "single points of a molecule in VASP, in r²SCAN+rVV10 (2 atoms): 183 s on 8 vCPUs (AMD EPYC).", "search over packings with the learned potential PET-MAD-S and D3, 3 runs (58 to 62 atoms): 196 to 341 s each on 32 vCPUs (AMD EPYC, Intel Xeon).", "rev-vdW-DF2 relaxation in VASP, with the learned potential PET-MAD-S choosing the steps, 7 runs (58 to 62 atoms): 1,172 to 3,845 s each on 32 vCPUs (AMD EPYC, Intel Xeon).", "rev-vdW-DF2 relaxation in VASP, with the learned potential PET-MAD-S choosing the steps, 9 runs (20 to 35 atoms): 655 to 3,536 s each on 16 vCPUs (AMD EPYC).", "single points in VASP, in rev-vdW-DF2, optB88-vdW, BEEF-vdW, 2 runs (58 to 62 atoms): 2,138 to 2,335 s each on 32 vCPUs (AMD EPYC).", "single points in VASP, in r²SCAN+rVV10, 6 runs (20 to 62 atoms): 1,157 to 3,277 s each on 32 vCPUs (AMD EPYC, Intel Xeon).", "single points in VASP, in rev-vdW-DF2, with spin, 2 runs (58 to 62 atoms): 684 to 773 s each on 32 vCPUs (AMD EPYC).", "single points in VASP, in rev-vdW-DF2, optB88-vdW, BEEF-vdW, 4 runs (20 to 35 atoms): 1,456 to 2,888 s each on 16 vCPUs (AMD EPYC, Intel Xeon).", "search over packings with the learned potential PET-MAD-S and D3 (35 atoms): 126 s on 16 vCPUs (Intel Xeon).", "single points in VASP, in rev-vdW-DF2, with spin (35 atoms): 722 s on 16 vCPUs (AMD EPYC)."]}